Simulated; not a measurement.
{"reaction": "Rh(C2H4)2(acac) + BH3 → RhH(C2H4)2 + BH2OC(CH3)(CHC(CH3)(O))", "what": "Exchange of ligands in the gas: acac on Rh changes places with H on the B of BH3.", "abbreviations": {"acac": "acetylacetonate, C5H7O2"}, "about": "One reaction of two uncharged molecules in the gas. The first is a precursor for atomic layer or chemical vapour deposition, a fragment of one or the product of its earlier exchanges, and the other a co-reactant, etchant, by-product or radical that it may meet. Such reactions run where doses overlap, and are only analogues of those on a surface. The reaction was listed by rule, so the same pair may react faster in another way, and its molecules may never have been made. Each is taken as a monomer, though some, such as BH3 and many of Al's, dimerise. Formulas show which atoms are joined, and no multiple bonds.", "method": {"program": "PySCF 2.15.1, in Gaussian basis sets with density fitting. Elements beyond Kr have scalar-relativistic core potentials, and lighter ones no relativity.", "search": "The learned potential OrbMol-v2 searched each molecule's shapes, conformers and spins. It sought the path from random guesses with the bonds half made, and by drawing the free molecules together, and followed each saddle down on both sides. Isomers of one complex are taken to interconvert freely.", "structures": "The lowest few forms of each molecule and the lowest path's saddles were relaxed in ωB97X-D3(BJ), in def2-TZVP with def2-SVP on C and H. So were that path's intermediates, and the reactants' complex and the deepest one where the potential binds them by over 34 kJ/mol, in one whole spin. That functional also gave the harmonic vibrations (by finite differences), the dipoles, the Mayer bond orders and the Hirshfeld charges, whose free atoms are spherical, spin-restricted Hartree–Fock ones.", "energies": "Single points on those structures in def2-TZVPD, with no counterpoise correction. ωB97M-V is the main method, and each molecule has the spin that is lowest in it. Open shells are unrestricted, and so is a singlet saddle, pair's complex or molecule with a partly filled d shell, where ωB97X-D3(BJ) finds that lower. Those states were tested for stability only in that functional, from which the others start. The d⁰ molecules of Cr, Ru and Os were tested too, unless a doubt says otherwise, but are taken as open shells only where all four functionals prefer that by 8 kJ/mol or more, since exact exchange favours it. Other singlet molecules are restricted and untested. r²SCAN has no exact exchange, and usually puts barriers too low. Spin–orbit coupling is left out, but for the levels of free O, OH and halogen atoms, which are from separate first-order PBE0 runs in our DFT code.", "thermal_terms": "Ideal gases at 1 bar, of rigid rotors with unscaled harmonic vibrations, each in one conformer. The entropy of modes under about 100 cm⁻¹ is damped by Grimme's formula. All the methods share these terms."}, "known_errors": ["Against measurements on small molecules, ωB97M-V missed three of our five marks. Its reaction enthalpies are off by 7 kJ/mol on average (8%) in 27 cases with no transition metal, which passed, and by 20 (24%) in 14 with one, which missed. Its 16 rates of abstraction are off threefold on average, which passed. Its 12 other rates are off twentyfold, and their changes between like cases by 106%, which missed. The worst are its only two of transition metals: Ti(NMe2)4 with NH3 is ten million times too slow, for no known reason, and Fe(CO)4 with H2, which changes spin, 20,000 times too fast. Its 20 activation energies are off by 7 kJ/mol (42%), which missed. In that order CCSD(T), which lacks that Ti case, is off by 6%, 16%, elevenfold, eightfold and 21%. Four more cases have no calculated rate. Nearly all the rates are of silanes and germanes, and none is of Mo, W, Ru, Rh or Ir, nor of an exchange between centres, a silylation, an addition to an oxo or a transfer of O.", "In 47 random cases with a rate, most of them small, a separate search from other random starts gave one over ten times higher in 1 (2%), by 300,000 times, and over ten times lower in 2.", "DFT refines only the potential's lowest saddle for a stage, unless that fails. "], "molecules": {"Rh(C2H4)2(acac)": {"spin": "singlet", "reacting_bonds": ["Rh–O 2.05 Å, order 0.36; summed over that group's 2 donor atoms, 0.72"], "charges_e": ["Rh +0.36"], "dipole_D": 1.29, "symmetry_number": 2}, "BH3": {"spin": "singlet", "reacting_bonds": ["B–H 1.20 Å, order 0.98"], "charges_e": ["B +0.18"], "dipole_D": 0.0, "symmetry_number": 6}, "RhH(C2H4)2": {"spin": "singlet", "reacting_bonds": ["Rh–H 1.50 Å, order 0.97"], "charges_e": ["Rh +0.31"], "dipole_D": 1.1, "symmetry_number": 1}, "BH2OC(CH3)(CHC(CH3)(O))": {"spin": "singlet", "reacting_bonds": ["B–O 1.53 Å, order 0.79; summed over that group's 2 donor atoms, 1.58"], "charges_e": ["B +0.06"], "dipole_D": 5.1, "symmetry_number": 1}}, "reaction_enthalpy_at_298_K_kJ_mol": {"ωB97M-V": -42.8, "PW6B95-D3(BJ)": -51.1, "PBE0-D3(BJ)": -56.5, "r²SCAN-D4": -41.1, "range": "15.4 kJ/mol, 32% of their mean size", "signs": "agree"}, "of_which_zero_point_kJ_mol": 6.8, "reaction_entropy_at_298_K_J_mol_K": 40.8, "ωB97M-V_reaction_free_energy_at_1_bar_kJ_mol": {"100 °C": -58.3, "200 °C": -62.8, "300 °C": -67.1, "400 °C": -71.5}, "paths": [{"whole_spin": "singlet", "tries": 348, "path": "None was found, which doesn't show that the reaction is slow.", "lowest_complexes_found": [{"what": "the products' complex", "enthalpy_over_the_free_reactants_at_298_K_kJ_mol": {"ωB97M-V": -119.1, "PW6B95-D3(BJ)": -120.0, "PBE0-D3(BJ)": -134.3, "r²SCAN-D4": -123.9, "range": "15.2 kJ/mol, 12% of their mean size", "signs": "agree"}, "entropy_at_298_K_J_mol_K": -163.0, "parting": ["Rh–O 3.46 Å, order 0.00", "B–H 2.77 Å, order 0.00"], "forming": ["Rh–H 1.49 Å, order 0.95", "B–O 1.53 Å, order 0.80; summed over that group's 2 donor atoms, 1.59"], "charge_on_the_first_reactants_atoms_e": 0.13}, {"what": "the reactants' complex", "enthalpy_over_the_free_reactants_at_298_K_kJ_mol": {"ωB97M-V": -72.0, "PW6B95-D3(BJ)": -67.4, "PBE0-D3(BJ)": -78.1, "r²SCAN-D4": -74.8, "range": "10.7 kJ/mol, 15% of their mean size", "signs": "agree"}, "entropy_at_298_K_J_mol_K": -148.7, "parting": ["Rh–O 2.14 Å, order 0.30; summed over that group's 2 donor atoms, 0.60", "B–H 1.24 Å, order 0.84"], "forming": ["Rh–H 2.08 Å, order 0.13", "B–O 3.03 Å, order 0.00"], "other_bonds_between_the_two": ["C–B 1.74 Å, order 0.66"], "charge_on_the_first_reactants_atoms_e": 0.39}]}], "run_times": ["search over shapes, conformers and spins, with the learned potential OrbMol-v2 (27 atoms): 146 s on 16 vCPUs (AMD EPYC).", "ωB97X-D3(BJ) relaxations and vibrations, and single points in four functionals, in PySCF (27 atoms): 2,553 s on 16 vCPUs (Intel Xeon).", "search over shapes, conformers and spins, with the learned potential OrbMol-v2, 3 runs (4 to 17 atoms): 12 to 53 s each on 4 vCPUs (AMD EPYC, Intel Xeon).", "ωB97X-D3(BJ) relaxations and vibrations, and single points in four functionals, in PySCF (4 atoms): 14 s on 4 vCPUs (AMD EPYC).", "ωB97X-D3(BJ) relaxations and vibrations, and single points in four functionals, in PySCF, 2 runs (14 to 17 atoms): 393 to 438 s each on 8 vCPUs (AMD EPYC, Intel Xeon).", "search for a reaction's path, with the learned potential OrbMol-v2, 2 runs (31 atoms): 1,949 to 3,826 s each on 16 vCPUs (AMD EPYC).", "ωB97X-D3(BJ) relaxation of a complex, its vibrations, and single points in four functionals, in PySCF, 2 runs (31 atoms): 3,736 to 4,906 s each on 16 vCPUs (AMD EPYC)."]}